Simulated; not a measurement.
{"series": "Ordered monolayers: R = undec-10-enyl; bare W(110); 4.72 molecules per nm²", "what_changes": "the head", "about": "These values are gathered from the members' own records, and the series may have further members that aren't given here. A pair of members is compared in the methods that have both. The methods disagree on it if two put it in opposite orders, each by more than any stated margin, and it's otherwise too close to tell if one is within that margin. Signs are counted likewise. A percentage is null where the mean size is within the margin. Agreement between methods doesn't show that they're right.", "quantities": [{"quantity": "the energy of the equation, per molecule, in eV", "methods_and_checks": ["Plane-wave PAW DFT in VASP 6.6.1, at 0 K with no vibrations. rev-vdW-DF2 relaxed the structures, and r²SCAN+rVV10, optB88-vdW and BEEF-vdW are single points on those. These calculations missed our marks against measured monolayers, as their changes of work function are off by 69 to 87%, mostly too negative, and their energies are unchecked. A second, harder search of 55 random layers found a packing over 0.1 eV lower for 3 of them, by up to 0.3 eV (16%). It moved their changes of work function, which depend strongly on the packing, by about 0.14 eV (12%) on average, and by up to 1.6 eV."], "members": [{"member": "R–COOH → RCOO* + ½ H₂", "note": "A carboxylate has bent over, and binds through its carbon too, with two single C–O bonds. Its dipole is unlike the upright form's.", "rev-vdW-DF2": -3.04, "r²SCAN+rVV10": -3.2, "optB88-vdW": -3.4, "BEEF-vdW": -2.26}, {"member": "R–PO(OH)₂ → RPO₃H* + ½ H₂", "rev-vdW-DF2": -3.7, "r²SCAN+rVV10": -3.95, "optB88-vdW": -4.14, "BEEF-vdW": -2.99}, {"member": "R–SH → RS* + ½ H₂", "rev-vdW-DF2": -3.24, "r²SCAN+rVV10": -3.44, "optB88-vdW": -3.5, "BEEF-vdW": -2.78}], "agreement": {"margin": 0.1, "all methods": {"on_each_member's_sign": {"agree": 3, "disagree": 0}, "on_each_pair's_order": {"agree": 2, "disagree": 0, "too_close_to_tell": 1}}, "r²SCAN+rVV10 against rev-vdW-DF2": {"on_each_member's_sign": {"agree": 3, "disagree": 0}, "on_each_pair's_order": {"agree": 3, "disagree": 0}, "mean_difference": -0.203, "mean_absolute_difference_as_percent_of_the_mean_size": 6.1, "mean_absolute_difference_in_changes_between_members_as_percent_of_their_mean_size": 13.6}, "optB88-vdW against rev-vdW-DF2": {"on_each_member's_sign": {"agree": 3, "disagree": 0}, "on_each_pair's_order": {"agree": 2, "disagree": 0, "too_close_to_tell": 1}, "mean_difference": -0.353, "mean_absolute_difference_as_percent_of_the_mean_size": 10.6, "mean_absolute_difference_in_changes_between_members_as_percent_of_their_mean_size": 27.3}, "BEEF-vdW against rev-vdW-DF2": {"on_each_member's_sign": {"agree": 3, "disagree": 0}, "on_each_pair's_order": {"agree": 3, "disagree": 0}, "mean_difference": 0.65, "mean_absolute_difference_as_percent_of_the_mean_size": 19.5, "mean_absolute_difference_in_changes_between_members_as_percent_of_their_mean_size": 48.5}}}, {"quantity": "the change of work function, in eV", "methods_and_checks": ["Plane-wave PAW DFT in VASP 6.6.1, at 0 K with no vibrations. rev-vdW-DF2 relaxed the structures, and r²SCAN+rVV10, optB88-vdW and BEEF-vdW are single points on those. These calculations missed our marks against measured monolayers, as their changes of work function are off by 69 to 87%, mostly too negative, and their energies are unchecked. A second, harder search of 55 random layers found a packing over 0.1 eV lower for 3 of them, by up to 0.3 eV (16%). It moved their changes of work function, which depend strongly on the packing, by about 0.14 eV (12%) on average, and by up to 1.6 eV."], "members": [{"member": "R–COOH → RCOO* + ½ H₂", "note": "A carboxylate has bent over, and binds through its carbon too, with two single C–O bonds. Its dipole is unlike the upright form's.", "rev-vdW-DF2": -0.81, "r²SCAN+rVV10": -0.92, "optB88-vdW": -0.73, "BEEF-vdW": -0.69}, {"member": "R–PO(OH)₂ → RPO₃H* + ½ H₂", "rev-vdW-DF2": -2.77, "r²SCAN+rVV10": -2.85, "optB88-vdW": -2.74, "BEEF-vdW": -2.64}, {"member": "R–SH → RS* + ½ H₂", "rev-vdW-DF2": -1.89, "r²SCAN+rVV10": -2.0, "optB88-vdW": -1.85, "BEEF-vdW": -1.78}], "agreement": {"margin": 0.3, "all methods": {"on_each_member's_sign": {"agree": 3, "disagree": 0}, "on_each_pair's_order": {"agree": 3, "disagree": 0}}, "r²SCAN+rVV10 against rev-vdW-DF2": {"on_each_member's_sign": {"agree": 3, "disagree": 0}, "on_each_pair's_order": {"agree": 3, "disagree": 0}, "mean_difference": -0.1, "mean_absolute_difference_as_percent_of_the_mean_size": 5.5, "mean_absolute_difference_in_changes_between_members_as_percent_of_their_mean_size": 1.5}, "optB88-vdW against rev-vdW-DF2": {"on_each_member's_sign": {"agree": 3, "disagree": 0}, "on_each_pair's_order": {"agree": 3, "disagree": 0}, "mean_difference": 0.05, "mean_absolute_difference_as_percent_of_the_mean_size": 2.7, "mean_absolute_difference_in_changes_between_members_as_percent_of_their_mean_size": 2.6}, "BEEF-vdW against rev-vdW-DF2": {"on_each_member's_sign": {"agree": 3, "disagree": 0}, "on_each_pair's_order": {"agree": 3, "disagree": 0}, "mean_difference": 0.12, "mean_absolute_difference_as_percent_of_the_mean_size": 6.6, "mean_absolute_difference_in_changes_between_members_as_percent_of_their_mean_size": 1.0}}}]}